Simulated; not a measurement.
{"series": "Local modes of B_Si(-1) across hosts", "what_changes": "the host", "about": "These values are gathered from the members' own records, and the series may have further members that aren't given here. A pair of members is compared in the methods that have both. The methods disagree on it if two put it in opposite orders, each by more than any stated margin, and it's otherwise too close to tell if one is within that margin. Signs are counted likewise. A percentage is null where the mean size is within the margin. Agreement between methods doesn't show that they're right.", "quantities": [{"quantity": "the harmonic wavenumber of the highest local vibrational mode of the defect's light atoms and their neighbours, in cm⁻¹", "methods_and_checks": ["Plane-wave PAW DFT in VASP, by finite displacements, in cells of 64 to 224 sites. Each method relaxes the defect itself, on one fixed lattice. A mode counts as local only outside the host's phonon bands, so a defect with none may still vibrate faster than one whose mode lies in a gap between them. Another method's value is for the mode that is highest in r²SCAN, though it may not be that method's own highest. It's r²SCAN's value times their ratio, which may be from a smaller cell or fewer k-points. A small v is a vacancy. For modes of heavier atoms, r²SCAN passed a check against 45 measured lines in semiconductors, with none in an oxide. It found no mode for one. Its harmonic values of the rest were 2.0% off on average and 9% at worst, and its changes between defects in one host were 8% off, with the right sign in 269 of the 270 that were over 3%. HSE06 was about 2% off, and PBEsol and RPBE 3 to 4% too low."], "members": [{"member": "4H-SiC", "note": "In r²SCAN it lies in the gap between the host's phonon bands, from 627 to 740 cm⁻¹. It's mostly a motion of the atoms about the light ones.", "r²SCAN": 718.0, "HSE06": 726.0, "PBEsol": 713.0, "RPBE": 718.0}, {"member": "hafnon, HfSiO₄", "note": "In r²SCAN it lies in the gap between the host's phonon bands, from 681 to 877 cm⁻¹. The light atom with the largest share is B (78%), which is nearest to O at 1.51 Å and O at 1.51 Å.", "r²SCAN": 817.0, "HSE06": 836.0, "PBEsol": 822.0, "RPBE": 826.0}, {"member": "orthorhombic Si₂N₂O", "note": "In r²SCAN it lies in the gap between the host's phonon bands, from 768 to 890 cm⁻¹. It's mostly a motion of the atoms about the light ones.", "r²SCAN": 838.0, "HSE06": 853.0, "PBEsol": 844.0, "RPBE": 832.0}, {"member": "silicon", "note": "In r²SCAN it lies 18% above the host's phonon bands. The light atom with the largest share is B (79%), which is nearest to Si at 2.08 Å and Si at 2.08 Å.", "r²SCAN": 613.0, "HSE06": 628.0, "PBEsol": 621.0, "RPBE": 623.0}, {"member": "α-quartz SiO₂", "note": "In r²SCAN it lies in the gap between the host's phonon bands, from 861 to 1062 cm⁻¹, but so near them that the longest longitudinal optical waves, which the cell lacks, may reach it. The light atom with the largest share is B (66%), which is nearest to O at 1.47 Å and O at 1.47 Å.", "r²SCAN": 905.0, "HSE06": 925.0, "PBEsol": 898.0, "RPBE": 884.0}, {"member": "β-Si₃N₄", "note": "In r²SCAN it lies in the gap between the host's phonon bands, from 735 to 854 cm⁻¹. It's mostly a motion of the atoms about the light ones.", "r²SCAN": 806.0, "HSE06": 818.0, "PBEsol": 820.0, "RPBE": 821.0}], "agreement": {"margin": 10.0, "all methods": {"on_each_member's_sign": {"agree": 6, "disagree": 0}, "on_each_pair's_order": {"agree": 13, "disagree": 0, "too_close_to_tell": 2}}, "HSE06 against r²SCAN": {"on_each_member's_sign": {"agree": 6, "disagree": 0}, "on_each_pair's_order": {"agree": 15, "disagree": 0}, "mean_difference": 14.8, "mean_absolute_difference_as_percent_of_the_mean_size": 1.9, "mean_absolute_difference_in_changes_between_members_as_percent_of_their_mean_size": 4.4}, "PBEsol against r²SCAN": {"on_each_member's_sign": {"agree": 6, "disagree": 0}, "on_each_pair's_order": {"agree": 14, "disagree": 0, "too_close_to_tell": 1}, "mean_difference": 3.5, "mean_absolute_difference_as_percent_of_the_mean_size": 1.0, "mean_absolute_difference_in_changes_between_members_as_percent_of_their_mean_size": 7.9}, "RPBE against r²SCAN": {"on_each_member's_sign": {"agree": 6, "disagree": 0}, "on_each_pair's_order": {"agree": 13, "disagree": 0, "too_close_to_tell": 2}, "mean_difference": 1.17, "mean_absolute_difference_as_percent_of_the_mean_size": 1.3, "mean_absolute_difference_in_changes_between_members_as_percent_of_their_mean_size": 12.9}}}]}